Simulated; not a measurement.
{"property": "local vibrational modes of a defect", "host": "In₀.₅Ga₀.₅As, with In and Ga in alternate (001) planes (the real alloy is mostly random)", "formula": "InGaAs2", "defect": "Be on a site of Ga", "symbol": "Be_Ga", "charge": "-1", "space_group_of_the_host": "P-4m2", "series": ["Local modes of an atom on a site of Ga in In₀.₅Ga₀.₅As, with In and Ga in alternate (001) planes (the real alloy is mostly random)", "Local modes of Be_Ga in In₀.₅Ga₀.₅As, with In and Ga in alternate (001) planes (the real alloy is mostly random), by charge", "Local modes of Be_Ga(-1) across hosts"], "method": "Every value is calculated by DFT, and not measured, in the plane-wave PAW program VASP 6.6.1, and is in the meta-GGA r²SCAN unless it's under another method's name. The cell has 64 sites, on the lattice of r²SCAN in our DFT code, with a shifted 2×2×2 k-mesh, a cutoff of 500 eV and the PAW files As_GW, Be, Ga_d_GW and In_d. Its charge has a uniform background, and its forces no correction for that. Each run began with a rough one in PBEsol, from neutral atoms, whose mismatch in charge can set off a BRMIX warning there. The form and spin that it starts from were the lowest at this charge in HSE06, in a search of many sites, shapes and spins in our DFT code, on an earlier build, in which this charge is stable for some Fermi levels. That leaves out states whose carrier spreads into the host's bands. Such a search misses a lower form in about 4% of cases. r²SCAN relaxed that start, and moved the light atom (Be#1) by ±0.02 Å along three axes. The other force constants began as the perfect supercell's in r²SCAN, with guessed springs for new bonds. Those that a local mode needs were then calculated, by further moves along it, until at least 95% of it lay along calculated moves. That analysis is by our own code. To compare methods, r²SCAN, the screened hybrid HSE06 and the GGAs PBEsol and RPBE were each set to relax the defect in a cell of 64 sites with one k-point, and to move it there along the highest of those modes, up to three (only the highest of a degenerate set), allowing for a small change in their shape. All keep that one lattice. Each method's own would change its values. There is no dispersion term, spin–orbit coupling, temperature or zero-point expansion of the lattice.", "lab_check": "For modes of heavier atoms, r²SCAN passed a check against 45 measured lines in semiconductors, with none in an oxide. It found no mode for one. Its harmonic values of the rest were 2.0% off on average and 9% at worst, and its changes between defects in one host were 8% off, with the right sign in 269 of the 270 that were over 3%. HSE06 was about 2% off, and PBEsol and RPBE 3 to 4% too low. Over both H and heavier atoms, 45 isotope shifts were 4.6% off. Most of the measured lines were read in abstracts, reviews and tables, and no mode in a gap of the host's bands was among them.", "known_error": "No larger cell was tried in this host. In silicon, a cell of this size with this k-mesh mostly gave wavenumbers up to 3% lower than one of 216 sites, and another structure for H beside Pt or Ag. Harder PAW files at 950 eV changed 115 defects' modes by 0.5% on average and 7% at most. Moving every atom changed three defects' by at most 0.2%. A mode near a band's edge can count as local in one cell and not in another, and one can be missed if it's weakly localised, above all in a gap, or if it lies mostly on a displaced neighbour. Under 1,000 cm⁻¹ HSE06's values, which come from its forces, are now and then rough. ", "definitions": "A local mode here lies outside the perfect crystal's phonon bands (over 1% above their top, or in a gap and 2.5% clear of them), and has at least 30% of its kinetic energy on the light atoms and their neighbours. The defect's other atoms may have modes of their own, which are given apart, and only where they were calculated and lie over 2% above the bands. The point group is that of the atoms within about 3 Å of the defect, to 0.05 Å. Modes that it makes degenerate are given as one, at their mean, since the cell's shape and its k-points can split them, and can lower the point group too. Wavenumbers are harmonic unless they're called anharmonic, and are for each element's commonest isotope. Whether a mode shows in infrared absorption or Raman scattering isn't calculated. A light atom's force constants and own wavenumbers are with every other atom held, along its three principal axes, and aren't lines of a spectrum. Its quartiles are those of the wavenumbers among which its kinetic energy along that axis is shared once all atoms move. Inside the host's bands these are rough, since they rest mostly on the perfect crystal's force constants, and are no sharp lines. A small v is a vacancy.", "notes": ["The perfect host's force constants were partly calculated with the PAW file In_d_GW in place of In_d."], "structure_in_r²SCAN": {"shape": "One Be lies on a 4-fold site of Ga, with 4 As at 2.33 Å.", "point_group": "D2d", "atoms_Å": {"Be#1": "0.000 0.000 0.000", "As#2": "0.000 -1.949 1.272", "As#3": "-1.950 0.001 -1.271", "As#4": "1.950 0.001 -1.272", "As#5": "0.000 1.950 1.272"}, "largest_force_left_eV/Å": 0.004}, "electrons_in_r²SCAN": {"net_spin_μB": 0, "least_gap_within_one_spin_at_the_k_point_eV": 1.4, "energies_of_other_net_spins_above_it_unrelaxed_with_64_sites_and_one_k_point_eV": {"2 μB": 1.36}}, "top_of_the_host's_phonon_bands_in_r²SCAN": "267 cm⁻¹, from the force constants of a perfect cell of 216 sites. Those lack the long-range field of the longest longitudinal optical waves, which may lie higher, or in a gap. Without that field a gap among the optical bands can also close, and a mode in it then isn't listed.", "local_modes": [{"r²SCAN_wavenumber_cm⁻¹": 427, "degeneracy": 2, "split_in_this_cell_into_cm⁻¹": [428, 427], "lies": "60% above the host's phonon bands", "shares_of_its_kinetic_energy": {"Be#1": 0.93}, "by_method_with_64_sites_and_one_k_point_cm⁻¹": {"r²SCAN": 431, "HSE06": 446, "PBEsol": 448, "RPBE": 466}, "methods'_range_as_%_of_their_mean": 7.9}, {"r²SCAN_wavenumber_cm⁻¹": 423, "degeneracy": 1, "lies": "58% above the host's phonon bands", "shares_of_its_kinetic_energy": {"Be#1": 0.93}, "moves_for_a_longest_of_1": {"Be#1": "-0.01 -0.02 -1.00"}, "changes_of_bonds_with_those_moves": {"Be#1–As#2": 0.57, "Be#1–As#4": -0.58, "Be#1–As#3": -0.59, "Be#1–As#5": 0.6}, "direction_of_Be#1's_move": "1° from the c axis", "by_method_with_64_sites_and_one_k_point_cm⁻¹": {"r²SCAN": 423, "HSE06": 435, "PBEsol": 432, "RPBE": 445}, "methods'_range_as_%_of_their_mean": 5.0}], "light_atoms_in_r²SCAN": [{"atom": "Be#1", "neighbours_Å": {"As#2": 2.328, "As#4": 2.328, "As#3": 2.328, "As#5": 2.328}, "principal_axes": [{"axis": "-0.95 -0.32 0.01", "force_constant_eV/Å²": 5.7, "own_wavenumber_cm⁻¹": 415, "quartiles_cm⁻¹": [430, 430, 430]}, {"axis": "-0.32 0.95 -0.01", "force_constant_eV/Å²": 5.69, "own_wavenumber_cm⁻¹": 414, "quartiles_cm⁻¹": [430, 430, 430]}, {"axis": "0.01 0.01 1.00", "force_constant_eV/Å²": 5.58, "own_wavenumber_cm⁻¹": 410, "quartiles_cm⁻¹": [420, 420, 420]}]}], "bonds_by_method_with_64_sites_and_one_k_point_Å": {"mean from Be#1 to As#2, As#4, As#3 and As#5": {"r²SCAN": 2.328, "HSE06": 2.324, "PBEsol": 2.315, "RPBE": 2.296}}, "host_crystal": {"primitive_cell_Å": ["4.1530 0.0000 0.0000", "0.0000 4.1530 0.0000", "0.0000 0.0000 5.9224"], "supercell_matrices": {"64 sites": [[2, -2, 0], [2, 2, 0], [0, 0, 2]]}}, "run_times": ["r²SCAN relaxation, force constants and local modes, in VASP, in the small cell, on a 2×2×2 k-mesh (64 atoms): 2,289 s on 32 vCPUs (AMD EPYC).", "r²SCAN relaxation and displacements, in VASP, in the small cell (64 atoms): 881 s on 16 vCPUs (AMD EPYC).", "HSE06 relaxation and displacements, in VASP, in the small cell (64 atoms): 1,865 s on 32 vCPUs (AMD EPYC).", "PBEsol relaxation and displacements, in VASP, in the small cell (64 atoms): 400 s on 16 vCPUs (AMD EPYC).", "RPBE relaxation and displacements, in VASP, in the small cell (64 atoms): 300 s on 16 vCPUs (Intel Xeon).", "r²SCAN single point at another spin, in VASP, in the small cell (64 atoms): 141 s on 32 vCPUs (AMD EPYC)."]}